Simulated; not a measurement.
{"subject": "a clean grain boundary", "material": "Ge (diamond)", "boundary": "Σ35 (513)[11-2] symmetric tilt boundary", "method": "Plane-wave PAW DFT in our DFT code, at 0 K, without vibrations or spin–orbit coupling. The cell is a periodic bicrystal of 68 atoms, with two equivalent boundaries about 16 Å apart. r²SCAN relaxed its atoms (to 0.01 eV/Å, from a shaken start in place of the program's test for saddles) and its third vector, with the other two held at r²SCAN's bulk lattice. The boundary's energy is the bicrystal's excess over the perfect crystal, on the same k-points in the plane. The work of separation is the energy to part one boundary into two faces in the same repeat, so it has no plastic work and no larger reconstruction. The faces are as the cut leaves them, and may keep part of the boundary. r²SCAN relaxed the faces on a coarser mesh, and their energy is on the bicrystal's. The values in HSE06 and PBEsol are single points on r²SCAN's structures, scaled evenly to each method's own bulk volume. The bicrystal's mesh has 8 k-points (6 in HSE06), a Gaussian smearing of 0.01 eV is extrapolated to none, and the smooth cutoff's middle is 450 eV in r²SCAN, 300 eV in HSE06 and 450 eV in PBEsol. The search for lower electronic states was on for these energies.", "search": "Potentials only proposed the structures. 343 trials, many with annealing, varied the grains' slide and the boundary's number of atoms, in repeats of up to 2 coincidence cells. Most ran on Tersoff's and Kumagai's potentials for silicon, scaled to this lattice, and the learned potential PET-MAD ranked the best. The first two searches, which were independent, ended on the same energy. r²SCAN relaxed 2 candidates, and this is the lowest that ended soundly, or the simplest within 0.003 J/m² plus 0.7% of it. The cut is the weakest that the potential found among 36 flat and wavy ones, with the two weakest compared in r²SCAN.", "lab_check": "Our energies of semiconductors' boundaries have no lab check, as we found no usable measurement in Si or Ge.", "our_tests": "These are of samples from all our crystals. Of 62 boundaries searched again, about three times as long and from other seeds, 4 fell by 3 to 5% in energy and no other by over 1%. In 30, grains 1.7 times as thick changed the energy by 1.3% on average (at most 6.5%), and the excess volume by 0.03 Å (10% of its mean). Relaxing 13 again, with no symmetry and the program's own tolerances and test for saddles, left 12 within 0.5%, while one grain of the other transformed. On six, VASP's r²SCAN was within 3% of our DFT code's in the work of separation, and in the energy within 4%, or 0.003 J/m² for a twin of 0.02.", "doubts": ["Its work of separation is an upper bound, as a larger repeat or a further search may find a weaker cut."], "geometry": {"relation": "The upper grain is the lower one turned by 180° about the boundary's normal.", "disorientation_deg": 34.0, "lower_grain's_directions": {"x": "[11-2]", "y": "[-5 13 4]"}, "r²SCAN_lattice_constants_A": [5.677, 5.677, 5.677], "in_series": ["symmetric tilt about [11-2], at 122.9° (the tilt angle, which is 0° on (1-10))"]}, "boundary_energy_J_m2": {"r²SCAN": 0.385, "HSE06": 0.377, "PBEsol": 0.323}, "work_of_separation_J_m2": {"r²SCAN": 2.13, "HSE06": 2.11, "PBEsol": 1.99}, "agreement": "The methods agree on the sign of the boundary's energy, and span 16% of r²SCAN's value. The methods agree on the sign of the work of separation, and span 7% of r²SCAN's value.", "r²SCAN_plain_faces": {"about": "r²SCAN relaxed the perfect crystal's slab, 14 Å thick or more and in its smallest repeat, at the flat cut on this plane that the potential found weakest. Where the grains' planes differ, it's the mean of their two slabs. The work to those faces is the work of that cleaving less the boundary's energy.", "work_of_cleaving_the_perfect_crystal_J_m2": 2.44, "work_of_separation_to_those_faces_J_m2": 2.05}, "r²SCAN_form": {"about": "A bond joins atoms within 3.07 Å. An atom is disturbed if its nearest shells, of twelve or more atoms, lie, as a root mean square, over a tenth of the shortest bond from their places in either grain. A hole's radius is the distance from its middle to the nearest nucleus. Counts are for one boundary.", "excess_volume_A3_per_A2": 0.11, "repeat_in_coincidence_cells": 1, "repeat's_area_A2": 47.7, "the_boundary's_plane_is": "no mirror or glide plane", "disturbed_atoms_per_nm2": 29.4, "net_bonds_missing_per_nm2": 0.0, "bonds_cut_in_separation_per_nm2": 10.5, "shortest_distances_A": {"bicrystal": {"Ge–Ge": 2.42}, "bulk": {"Ge–Ge": 2.46}}, "roomiest_hole's_radius_A": {"bicrystal": 2.84, "bulk": 2.46}}, "r²SCAN_sites": {"about": "The 12 most disturbed of the boundary's unlike sites, and then the bulk's.", "columns": ["element", "height_over_the_boundary_A", "in_each_repeat", "bonds", "shortest_bond_A", "mean_bond_A", "voronoi_volume_A3", "bader_charge_e"], "rows": [["Ge", -0.33, 1, 4, 2.43, 2.47, 23.9, -0.01], ["Ge", 0.45, 1, 4, 2.45, 2.49, 24.2, 0.0], ["Ge", -0.67, 1, 4, 2.43, 2.47, 23.5, -0.02], ["Ge", 1.61, 1, 4, 2.42, 2.43, 22.9, 0.0], ["Ge", -1.24, 1, 4, 2.43, 2.46, 23.1, -0.01], ["Ge", 0.81, 1, 4, 2.42, 2.45, 23.0, -0.01], ["Ge", 1.74, 1, 4, 2.44, 2.46, 24.7, -0.03], ["Ge", -1.5, 1, 4, 2.43, 2.45, 23.7, 0.0], ["Ge", -2.5, 1, 4, 2.44, 2.45, 23.1, 0.0], ["Ge", -2.26, 1, 4, 2.43, 2.44, 22.8, 0.02], ["Ge", 2.51, 1, 4, 2.43, 2.45, 22.4, -0.01], ["Ge", 3.32, 1, 4, 2.43, 2.46, 23.1, 0.02], ["Ge", "bulk", null, 4, 2.46, 2.46, 22.9, 0.0]]}, "band_edges_eV": {"about": "The bicrystal's levels are of its sampled k-points alone, which can miss their extremes by tenths of an eV, and a level within about 0.05 eV of an edge can't be told from it. The grains' edges are the perfect crystal's, aligned by the potentials at the atoms in their middles, and where the grains differ, the edge nearer to midgap is taken, and their offset alone narrows the cell's gap. A level beyond its edge, or a gap wider than the crystal's, comes from that sampling or the thin grains, and means only that no level was found in the gap there.", "r²SCAN": {"gap": 0.8, "the_perfect_crystal's_gap": 0.35, "highest_filled_level_over_the_valence_edge": -0.08, "lowest_empty_level_over_the_conduction_edge": 0.36}, "HSE06": {"gap": 1.02, "the_perfect_crystal's_gap": 0.71, "highest_filled_level_over_the_valence_edge": -0.08, "lowest_empty_level_over_the_conduction_edge": 0.23}}, "r²SCAN_other_forms": [{"repeat_in_coincidence_cells": 2, "boundary_energy_J_m2": 0.454, "excess_volume_A3_per_A2": 0.14}], "r²SCAN_structure": {"about": "The relaxed bicrystal, in Cartesian Å. One boundary lies at z = 16.42, and the other at about 0.", "cell": [[6.952, 0.0, 0.0], [-1.159, 6.855, 0.0], [0.0, 0.0, 32.846]], "atoms": ["Ge 3.12 2.13 0.45", "Ge 4.36 0.06 0.81", "Ge 6.61 0.43 1.61", "Ge -0.27 5.18 1.74", "Ge 2.01 5.59 2.51", "Ge 3.12 3.38 2.60", "Ge 5.46 3.76 3.32", "Ge 6.63 1.66 3.70", "Ge 2.01 2.03 4.35", "Ge 2.02 6.75 4.65", "Ge 5.48 0.27 5.36", "Ge 5.48 4.97 5.50", "Ge 0.83 5.35 6.29", "Ge 2.01 3.21 6.50", "Ge 4.34 3.61 7.21", "Ge 5.48 1.46 7.50", "Ge 0.85 1.83 8.17", "Ge 0.84 6.53 8.45", "Ge 4.31 0.08 9.18", "Ge 4.33 4.79 9.37", "Ge -0.31 5.16 10.14", "Ge 0.84 3.00 10.32", "Ge 3.15 3.41 11.02", "Ge 4.31 1.27 11.34", "Ge 6.66 1.63 12.01", "Ge -0.31 6.34 12.32", "Ge 2.00 6.77 13.05", "Ge 3.14 4.59 13.15", "Ge 5.45 4.89 13.93", "Ge -0.26 2.80 14.16", "Ge 2.01 3.34 14.92", "Ge 3.14 1.20 15.19", "Ge 5.52 1.39 15.75", "Ge 4.81 5.80 16.09", "Ge 2.68 4.72 16.87", "Ge 1.43 6.80 17.23", "Ge -0.82 6.42 18.03", "Ge 6.06 1.67 18.16", "Ge 3.78 1.27 18.93", "Ge 2.68 3.47 19.03", "Ge 0.34 3.10 19.75", "Ge -0.83 5.19 20.12", "Ge 3.78 4.82 20.77", "Ge 3.78 0.11 21.07", "Ge 0.31 6.58 21.78", "Ge 0.32 1.89 21.92", "Ge 4.96 1.50 22.71", "Ge 3.78 3.64 22.93", "Ge 1.46 3.24 23.63", "Ge 0.32 5.40 23.92", "Ge 4.94 5.02 24.60", "Ge 4.96 0.32 24.88", "Ge 1.48 6.77 25.60", "Ge 1.46 2.06 25.79", "Ge 6.11 1.69 26.57", "Ge 4.95 3.85 26.74", "Ge 2.64 3.45 27.44", "Ge 1.48 5.59 27.76", "Ge -0.87 5.23 28.43", "Ge 6.11 0.52 28.74", "Ge 3.79 0.08 29.48", "Ge 2.65 2.27 29.58", "Ge 0.34 1.97 30.35", "Ge 6.06 4.05 30.58", "Ge 3.79 3.52 31.34", "Ge 2.65 5.65 31.61", "Ge 0.27 5.47 32.18", "Ge 0.98 1.05 32.52"]}, "notes_on_the_results": {"doubts": ["In r²SCAN, HSE06 and PBEsol the cleaved cell is spin-polarised."]}, "run_times": ["search for the boundary's low forms, on Tersoff's potential for silicon (in LAMMPS) and the learned potential PET-MAD: 354 s on 16 vCPUs (AMD EPYC).", "search for the boundary's low forms, on Kumagai's potential for silicon (in LAMMPS) and the learned potential PET-MAD: 272 s on 16 vCPUs (Intel Xeon).", "r²SCAN relaxation of the bulk, in our DFT code (2 atoms): 6 s on 16 vCPUs (AMD EPYC).", "r²SCAN relaxation of one form of the boundary, with single points of it and of the perfect crystal, in our DFT code, 2 runs (68 to 128 atoms): 187 to 333 s each on 16 vCPUs (AMD EPYC 9755).", "r²SCAN single points of the bicrystal and the perfect crystal, in our DFT code, 2 runs (68 to 128 atoms): 224 to 286 s each on 16 vCPUs (AMD EPYC, Intel Xeon).", "search for the weakest cut, on the learned potential PET-MAD (68 atoms): 40 s on 16 vCPUs (Intel Xeon).", "r²SCAN relaxation and single point of the cleaved cell, in our DFT code, 2 runs (68 atoms): 1,114 to 1,421 s each on 16 vCPUs (AMD EPYC).", "HSE06 relaxation of the bulk, in our DFT code (2 atoms): 26 s on 16 vCPUs (AMD EPYC).", "HSE06 single points of the bicrystal and the perfect crystal, in our DFT code (68 atoms): 44 s on one H100.", "HSE06 single point of the cleaved cell, in our DFT code (68 atoms): 43 s on one H100.", "PBEsol relaxation of the bulk, in our DFT code (2 atoms): 5 s on 16 vCPUs (AMD EPYC).", "PBEsol single points of the bicrystal and the perfect crystal, in our DFT code (68 atoms): 144 s on 16 vCPUs (Intel Xeon).", "PBEsol single point of the cleaved cell, in our DFT code (68 atoms): 262 s on 16 vCPUs (AMD EPYC).", "search for the perfect crystal's weakest flat cut, on the learned potential PET-MAD (30 atoms): 23 s on 8 vCPUs (AMD EPYC).", "r²SCAN relaxation and single point of the cleaved cell, in our DFT code (30 atoms): 1,893 s on 8 vCPUs (Intel Xeon)."]}